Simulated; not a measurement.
{"subject": "Diffusion of Ti along the coincidence interface of Rh(111) with N-terminated TiN(111)", "series": ["Solutes and the host's own atoms diffusing along the coincidence interface of Rh(111) with N-terminated TiN(111), in which the moving element changes", "Diffusion of Ti along interfaces of Rh (fcc), in which the liner or cap changes"], "method": "Plane-wave PAW r²SCAN, at a cutoff of 510 eV, with no spin–orbit coupling, zero-point energy, tunnelling or entropy. The periodic cell has 187 sites and one defect, 10.7 Å from its images. Its size is fixed, as are the atoms at its second interface, 12.7 Å away through the Rh and 9.0 Å on the other side. The perfect crystal's cell has 108 sites, and meshes that are about as dense. A learned potential proposed the defect's forms and the hops between them, some of several atoms at once, from 4.5 Å into the Rh, where heights are negative, to 1.0 Å beyond the interface. The guest wasn't tried on the sites of the TiN or inside that, where it may lie lower. An optimiser of ours then relaxed on r²SCAN's forces the forms that might be lowest, and the forms and saddles of the lowest routes, aiming at 0.03 eV/Å, on 4 k-points and with a Gaussian smearing of 0.25 eV. Those runs had no spin. It passed by those of the host's hops that the potential, corrected by the case's DFT results, put about 0.3 eV or more under their route's top. Hops in which atoms pass from site to site in a ring round the cell were left out. Each relaxed hop was traced from end to end, in steps that move no atom by more than about 1 Å, so a short one may have no points but its ends and its top. No frequencies were calculated. Each energy is a single point on 25 k-points, with a search for lower electronic states, extrapolated from a smearing of 0.15 eV. There the program solves a few k-points and interpolates to the rest, and the search's trials take a coarser mesh. The other methods are such single points on r²SCAN's deciding structures, on 25 k-points, scaled to their own volume of Rh: PBEsol (480 eV, lengths × 0.9943) and RPBE (480 eV, lengths × 1.0142). Lengths, charges and moments are r²SCAN's. A route is a chain of hops that carries Ti on without end, at least partly along the named direction, and its migration barrier is its highest point over that defect's lowest form. A guest and its vacancy or extra atom travel together, within about half the cell's width, so routes on which they part are left out. Each activation energy counts from the lowest state in its own cell, so where the interface binds the mover it can have a higher one than the crystal and still carry more. An activation energy adds the cost of forming that defect from the lowest state of Ti in the same cell, with the host's atoms taken from or given to the perfect crystal.", "known_errors": "In random cases without a gap, a second search, twice as hard and on another potential, changed the easiest direction's value by 0.03 eV on average (2% of the mean value), and by over 0.1 eV in 4 of 32, and the other direction's by 0.02 eV on average (1% of the mean value), and by over 0.1 eV in 3 of 32. In tests, mostly of metals' grain boundaries, a new search in a cell of about twice the area changed the easiest direction's value by 0.15 eV on average (8% of the mean value), and by over 0.1 eV in 7 of 12, and the other direction's by 0.13 eV on average (6% of the mean value), and by over 0.1 eV in 3 of 11. One ordered boundary or interface at 0 K isn't a real one, which is more disordered and has many routes.", "lab_check": "This sort missed its lab check, of activation energies along wires' interfaces. Differences between liners or caps were off by 0.39 eV, or 128% of their measured size. Real liners and caps are often amorphous, and ours are crystals.", "clean_interface": {"method": "r²SCAN", "surface_cells_of_wire_and_partner": [16, 13], "angle_between_their_shortest_lattice_vectors_deg": 13.9, "wire_strain_percent": 0, "partner_principal_strains_percent": [-0.4, -0.4], "wire_thickness_A": 12.7, "partner_thickness_A": 8.9, "wire_atoms_in_a_full_layer": 16, "wire_atoms_added_at_the_interface": 0, "wires_outer_layers": [{"atoms": 16, "spacing_from_the_partners_first_layer_A": 1.83}], "pairs_across_the_interface": {"Rh-N": {"shortest_A": 1.98, "within_2.56_A": {"pairs_per_nm2": 19.0, "mean_A": 2.12}}, "Rh-Ti": {"shortest_A": 2.86, "within_3.62_A": {"pairs_per_nm2": 33.0, "mean_A": 3.22}}}, "work_of_separation_J_m2": 2.13, "work_of_parting_one_layer_within_the_wire_J_m2": 4.41, "found_by": "learned potentials' searches over translations and the number of the wire's atoms, with the lowest forms relaxed in r²SCAN. The orientation and termination were chosen, and the interface was kept sharp."}, "in_the_perfect_crystal": [{"defect": "Ti on a site", "searched": {"PET-MAD": {"starts": 5, "forms": 1}, "r²SCAN": {"forms": 1}}, "forms": [{"form": "A", "Ti": {"neighbours_A": {"Rh": [2.67, 2.67, 2.67, 2.67, 2.67, 2.67, 2.67, 2.68, 2.68, 2.68, 2.68, 2.68]}, "next_atom_beyond_those_A": 3.79, "Voronoi_volume_A3": 13.5, "from_the_nearest_Rh_site_A": 0.0, "Bader_charge_e": 1.56}, "over_the_lowest_form_eV": {"r²SCAN": 0.0}}], "lowest_form_over_the_lowest_state_of_Ti_here_eV": {"r²SCAN": 0.0, "PBEsol": 0.0, "RPBE": 0.0}}, {"defect": "Ti in place of Rh, with one Rh vacancy", "searched": {"PET-MAD": {"starts": 20, "forms": 6, "paths": 15}, "r²SCAN": {"forms": 5, "paths": 3, "further_tops_looked_at": 3}}, "forms": [{"form": "A", "Ti": {"neighbours_A": {"Rh": [2.65, 2.65, 2.65, 2.65, 2.68, 2.68, 2.68, 2.69, 2.7, 2.7, 2.7, 2.74]}, "next_atom_beyond_those_A": 3.75, "Voronoi_volume_A3": 13.6, "from_the_nearest_Rh_site_A": 0.05, "Bader_charge_e": 1.56}, "emptiest_Rh_site_before_it_was_emptied": {"neighbours_A": {"Rh": [2.69, 2.69, 2.69, 2.69, 2.69, 2.69, 2.69, 2.69, 2.69, 2.69, 2.69, 2.69]}, "next_atom_beyond_those_A": 3.8, "Voronoi_volume_A3": 13.7}, "nearest_atom_to_that_site_now_A": 2.64, "Ti_to_that_A": 5.32, "over_the_lowest_form_eV": {"r²SCAN": 0.0}}, {"form": "B", "Ti": {"neighbours_A": {"Rh": [2.67, 2.67, 2.67, 2.67, 2.68, 2.68, 2.68, 2.68, 2.68, 2.68, 2.68, 2.68]}, "next_atom_beyond_those_A": 3.79, "Voronoi_volume_A3": 13.6, "from_the_nearest_Rh_site_A": 0.0, "Bader_charge_e": 1.56}, "emptiest_Rh_site_before_it_was_emptied": {"neighbours_A": {"Rh": [2.69, 2.69, 2.69, 2.69, 2.69, 2.69, 2.69, 2.69, 2.69, 2.69, 2.69, 2.69]}, "next_atom_beyond_those_A": 3.8, "Voronoi_volume_A3": 13.7}, "nearest_atom_to_that_site_now_A": 2.63, "Ti_to_that_A": 7.11, "over_the_lowest_form_eV": {"r²SCAN": 0.05}}, {"form": "C", "Ti": {"neighbours_A": {"Rh": [2.61, 2.62, 2.62, 2.62, 2.67, 2.67, 2.72, 2.72, 2.72, 2.72, 2.76]}, "next_atom_beyond_those_A": 3.69, "Voronoi_volume_A3": 14.6, "from_the_nearest_Rh_site_A": 0.1, "Bader_charge_e": 1.55}, "emptiest_Rh_site_before_it_was_emptied": {"neighbours_A": {"Rh": [2.69, 2.69, 2.69, 2.69, 2.69, 2.69, 2.69, 2.69, 2.69, 2.69, 2.69, 2.69]}, "next_atom_beyond_those_A": 3.8, "Voronoi_volume_A3": 13.7}, "nearest_atom_to_that_site_now_A": 2.59, "Ti_to_that_A": 2.59, "over_the_lowest_form_eV": {"r²SCAN": 0.17}}], "lowest_form_over_the_lowest_state_of_Ti_here_eV": {"r²SCAN": 1.72, "PBEsol": 1.97, "RPBE": 1.62}, "main_hops": [{"hop": 1, "between_forms": ["C", "C"], "atoms_that_move_A": [["Ti", 2.49]], "Ti_at_the_top": {"neighbours_A": {"Rh": [2.4, 2.41, 2.41, 2.41]}, "next_atom_beyond_those_A": 2.93, "Voronoi_volume_A3": 16.9, "Bader_charge_e": 1.55}, "top_over_its_two_ends_eV": {"r²SCAN": [1.1, 1.1]}, "top_over_the_lowest_form_eV": {"r²SCAN": 1.27}}, {"hop": 2, "between_forms": ["C", "C"], "atoms_that_move_A": [["Rh", 2.62]], "Rh_at_the_top": {"neighbours_A": {"Ti": [2.34], "Rh": [2.47, 2.49, 2.57, 2.81, 2.82, 3.02, 3.02]}, "next_atom_beyond_those_A": 3.42, "Voronoi_volume_A3": 17.2, "Bader_charge_e": -0.13}, "top_over_its_two_ends_eV": {"r²SCAN": [1.83, 1.83]}, "top_over_the_lowest_form_eV": {"r²SCAN": 2.0}}], "lowest_route_in_any_direction": {"hops_in_a_repeat": 4, "repeat_A": 2.69, "highest_hop": 2, "migration_barrier_eV": {"r²SCAN": 2.0, "PBEsol": 2.11, "RPBE": 1.84}}}, {"defect": "Ti as an interstitial, or on a site beside an interstitial Rh atom", "not_calculated": "The learned potential put this defect's forms, and any routes that it found, over 1 eV above another's."}], "at_the_interface": [{"defect": "Ti on a site", "searched": {"PET-MAD": {"starts": 28, "forms": 12}, "r²SCAN": {"forms": 1}}, "forms": [{"form": "A", "Ti": {"height_A": -0.47, "neighbours_A": {"N": [2.04, 2.16, 2.18]}, "next_atom_beyond_those_A": 2.59, "Voronoi_volume_A3": 12.2, "from_the_nearest_Rh_site_A": 0.57, "Bader_charge_e": 1.71}, "over_the_lowest_form_eV": {"r²SCAN": 0.0}}], "lowest_form_over_the_lowest_state_of_Ti_here_eV": {"r²SCAN": 0.0, "PBEsol": 0.0, "RPBE": 0.0}}, {"defect": "Ti in place of Rh, with one Rh vacancy", "searched": {"PET-MAD": {"starts": 292, "forms": 272, "paths": 234}, "r²SCAN": {"forms": 14, "paths": 11, "further_tops_looked_at": 5}}, "forms": [{"form": "A", "Ti": {"height_A": -0.46, "neighbours_A": {"N": [2.03, 2.1, 2.14]}, "next_atom_beyond_those_A": 2.56, "Voronoi_volume_A3": 13.0, "from_the_nearest_Rh_site_A": 0.61, "Bader_charge_e": 1.73}, "emptiest_Rh_site_before_it_was_emptied": {"height_A": -0.86, "neighbours_A": {"N": [2.24, 2.27]}, "next_atom_beyond_those_A": 2.58, "Voronoi_volume_A3": 12.8}, "nearest_atom_to_that_site_now_A": 2.23, "Ti_to_that_A": 2.41, "over_the_lowest_form_eV": {"r²SCAN": 0.0}}, {"form": "B", "Ti": {"height_A": -0.48, "neighbours_A": {"N": [2.07, 2.11, 2.13]}, "next_atom_beyond_those_A": 2.62, "Voronoi_volume_A3": 12.8, "from_the_nearest_Rh_site_A": 0.59, "Bader_charge_e": 1.72}, "emptiest_Rh_site_before_it_was_emptied": {"height_A": -0.93, "neighbours_A": {"N": [2.0]}, "next_atom_beyond_those_A": 2.64, "Voronoi_volume_A3": 13.1}, "nearest_atom_to_that_site_now_A": 1.97, "Ti_to_that_A": 2.88, "over_the_lowest_form_eV": {"r²SCAN": 0.54}}, {"form": "C", "Ti": {"height_A": -0.75, "neighbours_A": {"N": [2.0, 2.3]}, "next_atom_beyond_those_A": 2.55, "Voronoi_volume_A3": 13.2, "from_the_nearest_Rh_site_A": 0.44, "Bader_charge_e": 1.67}, "emptiest_Rh_site_before_it_was_emptied": {"height_A": -0.93, "neighbours_A": {"N": [2.14]}, "next_atom_beyond_those_A": 2.58, "Voronoi_volume_A3": 13.0}, "nearest_atom_to_that_site_now_A": 2.22, "Ti_to_that_A": 2.51, "over_the_lowest_form_eV": {"r²SCAN": 0.89}}, {"form": "D", "Ti": {"height_A": -0.92, "neighbours_A": {"N": [1.97]}, "next_atom_beyond_those_A": 2.57, "Voronoi_volume_A3": 13.5, "from_the_nearest_Rh_site_A": 0.03, "Bader_charge_e": 1.63}, "emptiest_Rh_site_before_it_was_emptied": {"height_A": -0.86, "neighbours_A": {"N": [2.24, 2.27]}, "next_atom_beyond_those_A": 2.58, "Voronoi_volume_A3": 12.8}, "nearest_atom_to_that_site_now_A": 2.27, "Ti_to_that_A": 2.76, "over_the_lowest_form_eV": {"r²SCAN": 1.25}}], "lowest_form_over_the_lowest_state_of_Ti_here_eV": {"r²SCAN": 0.41, "PBEsol": 0.69, "RPBE": 0.32}, "main_hops": [{"hop": 1, "between_forms": ["one that isn't listed", "one that isn't listed"], "atoms_that_move_A": [["Rh", 2.4]], "Rh_at_the_top": {"height_A": -0.97, "neighbours_A": {"N": [2.0]}, "next_atom_beyond_those_A": 2.46, "Voronoi_volume_A3": 15.6, "Bader_charge_e": 0.06}, "top_over_the_lowest_form_eV": {"r²SCAN": 1.86}}, {"hop": 2, "between_forms": ["one that isn't listed", "one that isn't listed"], "atoms_that_move_A": [["Rh", 2.64]], "Rh_at_the_top": {"height_A": -0.95, "neighbours_A": {"N": [2.03]}, "next_atom_beyond_those_A": 2.48, "Voronoi_volume_A3": 15.8, "Bader_charge_e": 0.07}, "top_over_the_lowest_form_eV": {"r²SCAN": 1.88}}, {"hop": 3, "between_forms": ["B", "C"], "atoms_that_move_A": [["Ti", 2.61]], "Ti_at_the_top": {"height_A": -0.67, "neighbours_A": {"N": [2.08, 2.1]}, "next_atom_beyond_those_A": 2.42, "Voronoi_volume_A3": 14.5, "Bader_charge_e": 1.73}, "top_over_its_two_ends_eV": {"r²SCAN": [1.36, 1.01]}, "top_over_the_lowest_form_eV": {"r²SCAN": 1.9}}, {"hop": 4, "between_forms": ["D", "C"], "atoms_that_move_A": [["Rh", 2.06]], "Rh_at_the_top": {"height_A": -0.98, "neighbours_A": {"N": [1.97]}, "next_atom_beyond_those_A": 2.37, "Voronoi_volume_A3": 16.0, "Bader_charge_e": 0.06}, "top_over_its_two_ends_eV": {"r²SCAN": [0.71, 1.07]}, "top_over_the_lowest_form_eV": {"r²SCAN": 1.96}}], "lowest_route_along_[-101]": {"hops_in_a_repeat": 20, "repeat_A": {"[-101]": 5.38, "[1-21]": 9.31}, "highest_hop": 4, "migration_barrier_eV": {"r²SCAN": 1.96, "PBEsol": 2.29, "RPBE": 1.79}}, "lowest_route_along_[1-21]": {"hops_in_a_repeat": 20, "repeat_A": {"[-101]": 5.38, "[1-21]": 9.31}, "highest_hop": 4, "migration_barrier_eV": {"r²SCAN": 1.96, "PBEsol": 2.29, "RPBE": 1.79}}}, {"defect": "Ti as an interstitial, or on a site beside an interstitial Rh atom", "not_calculated": "The learned potential put this defect's forms, and any routes that it found, over 1 eV above another's."}], "result": {"in the perfect crystal": {"carried_in_r²SCAN_by": "Ti in place of Rh, with one Rh vacancy", "activation_energy_eV": {"r²SCAN": 3.72, "PBEsol": 4.07, "RPBE": 3.46}}, "along [-101]": {"carried_in_r²SCAN_by": "Ti in place of Rh, with one Rh vacancy", "activation_energy_eV": {"r²SCAN": 2.37, "PBEsol": 2.98, "RPBE": 2.11}}, "along [1-21]": {"carried_in_r²SCAN_by": "Ti in place of Rh, with one Rh vacancy", "activation_energy_eV": {"r²SCAN": 2.37, "PBEsol": 2.98, "RPBE": 2.11}}, "segregation_energy_eV_negative_if_bound": {"r²SCAN": -1.24, "PBEsol": -1.44, "RPBE": -1.2}, "easiest_top_over_the_lowest_state_in_the_perfect_crystal_eV": {"r²SCAN": 1.13, "PBEsol": 1.54, "RPBE": 0.91}, "easiest_direction_less_the_perfect_crystal_eV": {"r²SCAN": -1.35, "PBEsol": -1.09, "RPBE": -1.35}, "agreement": "The methods agree on the sign. In r²SCAN, PBEsol and RPBE the activation energy is lower along the interface. They span 0.26 eV, or 19% of the largest.", "with_the_segregation_energy_counted": {"about": "That difference plus the segregation energy is the change in the activation energy of the flux of Ti, while it's dilute and in equilibrium with the perfect crystal. A strongly bound one soon fills its sites, and then gains less.", "easiest_direction_less_the_perfect_crystal_eV": {"r²SCAN": -2.59, "PBEsol": -2.54, "RPBE": -2.55}, "agreement": "The methods agree on the sign. In r²SCAN, PBEsol and RPBE that flux has a lower activation energy along the interface. They span 0.05 eV, or 2% of the largest."}, "log10_rates": {"about": "The common logarithm of (kT/h) exp(−E/kT), per second, with that activation energy as E. The prefactor is assumed, and entropies and correlation are left out, so it may be off by a few powers of ten.", "at_100_C": {"easiest direction": {"r²SCAN": -19.1, "PBEsol": -27.4, "RPBE": -15.6, "spread": 11.8}, "perfect crystal": {"r²SCAN": -37.4, "PBEsol": -42.1, "RPBE": -33.8, "spread": 8.3}}, "at_400_C": {"easiest direction": {"r²SCAN": -4.6, "PBEsol": -9.2, "RPBE": -2.7, "spread": 6.5}, "perfect crystal": {"r²SCAN": -14.7, "PBEsol": -17.3, "RPBE": -12.8, "spread": 4.5}}}}, "structures": {"of": "Ti in place of Rh, with one Rh vacancy, at the interface, relaxed in r²SCAN", "cell_A": [[10.7495, 0.0, 0.0], [-5.3747, 9.3093, 0.0], [-5.3747, 3.1031, 21.6533]], "interface_at_z_A": 10.83, "symbols": "Ti Ti Ti Ti Ti Ti Ti Ti Ti Ti Ti Ti Ti N N N N N N N N N N N N N Rh Rh Rh Rh Rh Rh Rh Rh Rh Rh Rh Rh Rh Rh Rh Rh N N N N N N N N N N N N N Ti Ti Ti Ti Ti Ti Ti Ti Ti Ti Ti Ti Ti N N N N N N N N N N N N N Ti Ti Ti Ti Ti Ti Ti Ti Ti Ti Ti Ti Ti N N N N N N N N N N N N N Rh Rh Rh Rh Rh Rh Rh Rh Rh Rh Rh Rh Rh Rh Rh Rh Rh Rh Rh Rh Rh Rh Rh Rh Rh Rh Rh Rh Rh Rh Rh Rh Rh Rh Rh Rh Rh Rh Rh Rh Rh Rh Rh Rh Rh Rh Rh Rh Rh Rh Rh Rh Rh Rh Rh Rh Rh Rh Rh Rh Rh Rh Rh Rh Rh Rh Rh Rh Rh Rh Rh Rh Rh Rh Rh Rh Rh Rh Ti", "lowest_form_A": [[-1.63, 6.72, 17.83], [-3.73, 8.83, 17.93], [-4.52, 5.94, 17.79], [-5.84, 10.97, 17.79], [-6.61, 8.07, 17.83], [3.3, 5.22, 17.79], [-2.48, 3.81, 17.78], [-8.7, 10.27, 17.78], [1.26, 7.42, 17.79], [0.38, 4.55, 17.79], [5.37, 3.11, 17.78], [-0.82, 9.6, 17.79], [-2.95, 11.71, 17.83], [-3.28, 7.12, 18.84], [-5.44, 9.3, 18.84], [-6.2, 6.38, 18.72], [-7.46, 11.47, 18.85], [2.49, 8.59, 18.72], [1.65, 5.73, 18.67], [-4.15, 4.29, 18.85], [0.42, 10.74, 18.85], [-0.37, 7.92, 18.72], [-1.25, 5.03, 18.72], [3.7, 3.57, 18.72], [-2.47, 10.08, 18.84], [0.76, 2.89, 18.72], [-5.03, 3.46, 20.6], [-6.44, 5.83, 20.63], [-7.84, 8.12, 20.63], [-9.17, 10.39, 20.6], [-2.36, 3.34, 20.6], [-3.79, 5.76, 20.55], [-5.13, 8.16, 20.62], [-6.36, 10.42, 20.55], [0.4, 3.37, 20.63], [-1.06, 5.63, 20.63], [-2.45, 7.96, 20.62], [-3.61, 10.38, 20.62], [3.08, 3.44, 20.63], [1.65, 5.73, 20.65], [0.23, 7.99, 20.63], [-1.03, 10.32, 20.55], [-2.19, 2.09, 11.6], [-4.2, 4.34, 11.7], [0.39, 10.69, 11.66], [4.51, 6.44, 11.79], [3.64, 3.55, 11.81], [-2.53, 10.01, 11.69], [2.45, 8.68, 11.69], [1.63, 5.74, 11.84], [0.75, 2.85, 11.77], [-5.39, 9.28, 11.7], [-0.43, 7.88, 11.79], [-1.29, 5.04, 11.78], [-3.32, 7.17, 11.66], [-0.92, 3.33, 12.62], [-2.96, 5.51, 12.73], [6.96, 2.68, 12.74], [-4.99, 7.64, 12.73], [4.88, 4.76, 12.69], [4.09, 1.86, 12.73], [-6.99, 9.8, 12.7], [2.87, 6.97, 12.7], [1.99, 4.04, 12.71], [-4.17, 10.49, 12.71], [0.79, 9.04, 12.77], [-0.04, 6.21, 12.71], [-2.11, 8.34, 12.74], [-2.52, 3.81, 14.02], [-4.57, 5.98, 14.06], [5.33, 3.1, 14.04], [-6.64, 8.13, 14.04], [3.27, 5.26, 14.07], [2.44, 2.37, 14.06], [2.03, 10.28, 14.04], [1.22, 7.4, 14.07], [0.37, 4.52, 14.06], [-5.82, 10.97, 14.04], [-0.86, 9.55, 14.06], [-1.69, 6.69, 14.06], [-3.75, 8.83, 14.06], [-1.3, 5.01, 15.24], [-3.32, 7.17, 15.29], [-4.16, 4.29, 15.25], [-5.39, 9.3, 15.28], [-6.21, 6.44, 15.25], [3.71, 3.56, 15.25], [-7.48, 11.46, 15.24], [2.48, 8.63, 15.25], [1.63, 5.74, 15.24], [0.78, 2.85, 15.25], [0.4, 10.75, 15.25], [-0.44, 7.9, 15.27], [-2.52, 10.02, 15.28], [-2.92, 5.48, 16.47], [-4.97, 7.65, 16.49], [4.94, 4.77, 16.45], [-7.05, 9.8, 16.47], [2.88, 6.92, 16.43], [2.04, 4.06, 16.42], [-3.74, 2.63, 16.47], [0.81, 9.08, 16.46], [-0.02, 6.21, 16.43], [-0.85, 3.34, 16.45], [-1.26, 11.22, 16.47], [-2.1, 8.36, 16.5], [-4.15, 10.5, 16.49], [-3.71, 8.83, 1.16], [0.31, 1.86, 1.14], [-1.04, 4.21, 1.16], [-2.38, 6.53, 1.14], [-1.01, 8.84, 1.14], [2.99, 1.83, 1.14], [1.63, 4.16, 1.15], [0.33, 6.54, 1.14], [1.7, 8.84, 1.16], [5.7, 1.85, 1.16], [4.34, 4.14, 1.16], [3.04, 6.48, 1.14], [4.38, 8.83, 1.14], [8.38, 1.86, 1.16], [7.03, 4.18, 1.16], [5.7, 6.49, 1.14], [-2.35, 8.06, 3.34], [1.68, 1.07, 3.33], [0.34, 3.4, 3.34], [-1.0, 5.74, 3.35], [0.33, 8.06, 3.33], [4.36, 1.07, 3.34], [3.02, 3.4, 3.36], [1.68, 5.73, 3.34], [3.02, 8.05, 3.34], [7.05, 1.07, 3.35], [5.72, 3.4, 3.36], [4.37, 5.74, 3.34], [-5.04, 8.06, 3.33], [-1.01, 1.07, 3.34], [-2.35, 3.41, 3.34], [-3.69, 5.74, 3.34], [-1.0, 7.29, 5.54], [-2.34, 9.61, 5.55], [1.69, 2.62, 5.54], [0.35, 4.95, 5.53], [1.69, 7.28, 5.52], [0.35, 9.62, 5.54], [4.38, 2.62, 5.54], [3.05, 4.95, 5.53], [4.38, 7.29, 5.54], [3.03, 9.61, 5.54], [7.07, 2.62, 5.55], [5.73, 4.96, 5.54], [-3.69, 7.29, 5.55], [-5.03, 9.62, 5.54], [-0.99, 2.62, 5.52], [-2.34, 4.95, 5.55], [0.36, 6.5, 7.71], [-1.01, 8.85, 7.75], [3.08, 1.87, 7.75], [1.72, 4.17, 7.71], [3.04, 6.51, 7.71], [1.67, 8.86, 7.75], [5.76, 1.86, 7.79], [4.43, 4.21, 7.72], [5.74, 6.55, 7.74], [4.36, 8.86, 7.75], [8.42, 1.82, 7.74], [-3.62, 4.2, 7.75], [-2.32, 6.51, 7.74], [-3.69, 8.85, 7.73], [0.36, 1.82, 7.75], [-0.96, 4.13, 7.72], [1.7, 5.71, 9.86], [0.25, 8.03, 9.89], [-0.83, 10.46, 9.98], [3.16, 3.45, 9.88], [4.43, 5.83, 9.89], [2.97, 8.02, 9.83], [5.88, 3.47, 9.92], [-3.62, 5.72, 9.96], [-5.12, 8.26, 9.94], [-2.2, 3.22, 9.85], [-0.97, 5.63, 9.89], [-2.39, 8.03, 9.92], [-3.56, 10.4, 9.92], [0.45, 3.33, 9.86], [1.9, 10.29, 10.37]], "top_of_the_easiest_route_A": [[-1.63, 6.72, 17.83], [-3.73, 8.83, 17.93], [-4.52, 5.94, 17.79], [-5.84, 10.97, 17.79], [-6.61, 8.07, 17.83], [3.3, 5.22, 17.79], [-2.48, 3.81, 17.78], [-8.7, 10.27, 17.78], [1.26, 7.42, 17.79], [0.38, 4.55, 17.79], [5.37, 3.11, 17.78], [-0.82, 9.6, 17.79], [-2.95, 11.71, 17.83], [-3.28, 7.12, 18.84], [-5.44, 9.3, 18.84], [-6.2, 6.38, 18.72], [-7.46, 11.47, 18.85], [2.49, 8.59, 18.72], [1.65, 5.73, 18.67], [-4.15, 4.29, 18.85], [0.42, 10.74, 18.85], [-0.37, 7.92, 18.72], [-1.25, 5.03, 18.72], [3.7, 3.57, 18.72], [-2.47, 10.08, 18.84], [0.76, 2.89, 18.72], [-5.03, 3.46, 20.6], [-6.44, 5.83, 20.63], [-7.84, 8.12, 20.63], [-9.17, 10.39, 20.6], [-2.36, 3.34, 20.6], [-3.79, 5.76, 20.55], [-5.13, 8.16, 20.62], [-6.36, 10.42, 20.55], [0.4, 3.37, 20.63], [-1.06, 5.63, 20.63], [-2.45, 7.96, 20.62], [-3.61, 10.38, 20.62], [3.08, 3.44, 20.63], [1.65, 5.73, 20.65], [0.23, 7.99, 20.63], [-1.03, 10.32, 20.55], [-2.09, 2.12, 11.64], [-4.21, 4.31, 11.72], [0.36, 10.7, 11.76], [4.51, 6.42, 11.79], [3.64, 3.54, 11.8], [-2.56, 9.98, 11.72], [2.39, 8.57, 11.75], [1.6, 5.73, 11.84], [0.77, 2.87, 11.79], [-5.42, 9.29, 11.65], [-0.45, 7.88, 11.81], [-1.29, 5.06, 11.79], [-3.33, 7.16, 11.65], [-0.9, 3.36, 12.66], [-2.97, 5.51, 12.73], [6.98, 2.61, 12.63], [-5.01, 7.64, 12.73], [4.89, 4.74, 12.7], [4.05, 1.85, 12.67], [-7.07, 9.79, 12.68], [2.87, 6.92, 12.7], [2.0, 4.05, 12.72], [-4.19, 10.49, 12.72], [0.81, 9.08, 12.78], [-0.05, 6.21, 12.75], [-2.13, 8.35, 12.76], [-2.52, 3.81, 14.02], [-4.58, 5.97, 14.05], [5.34, 3.09, 14.04], [-6.65, 8.11, 14.05], [3.27, 5.24, 14.08], [2.43, 2.37, 14.07], [2.04, 10.26, 14.04], [1.21, 7.4, 14.1], [0.37, 4.53, 14.08], [-5.83, 10.96, 14.04], [-0.88, 9.55, 14.07], [-1.7, 6.68, 14.08], [-3.77, 8.82, 14.06], [-1.3, 5.01, 15.26], [-3.34, 7.16, 15.3], [-4.16, 4.28, 15.24], [-5.4, 9.29, 15.28], [-6.21, 6.42, 15.26], [3.7, 3.54, 15.25], [-7.48, 11.46, 15.23], [2.48, 8.6, 15.26], [1.63, 5.73, 15.26], [0.77, 2.85, 15.26], [0.39, 10.74, 15.25], [-0.45, 7.89, 15.28], [-2.53, 10.02, 15.28], [-2.92, 5.48, 16.47], [-4.98, 7.64, 16.49], [4.95, 4.76, 16.45], [-7.05, 9.79, 16.46], [2.88, 6.92, 16.43], [2.04, 4.05, 16.43], [-3.74, 2.62, 16.46], [0.81, 9.08, 16.45], [-0.03, 6.21, 16.44], [-0.86, 3.33, 16.45], [-1.26, 11.22, 16.47], [-2.1, 8.36, 16.5], [-4.16, 10.49, 16.49], [-3.71, 8.84, 1.16], [0.31, 1.87, 1.15], [-1.04, 4.22, 1.16], [-2.38, 6.54, 1.14], [-1.01, 8.85, 1.14], [2.99, 1.83, 1.14], [1.63, 4.17, 1.14], [0.33, 6.55, 1.13], [1.71, 8.85, 1.15], [5.7, 1.85, 1.15], [4.34, 4.15, 1.15], [3.04, 6.49, 1.13], [4.39, 8.84, 1.14], [8.39, 1.86, 1.16], [7.04, 4.18, 1.16], [5.7, 6.49, 1.14], [-2.34, 8.07, 3.32], [1.69, 1.08, 3.33], [0.35, 3.41, 3.35], [-1.0, 5.75, 3.35], [0.34, 8.07, 3.33], [4.37, 1.09, 3.32], [3.02, 3.42, 3.33], [1.68, 5.75, 3.34], [3.03, 8.06, 3.34], [7.06, 1.08, 3.34], [5.72, 3.42, 3.33], [4.37, 5.75, 3.33], [-5.03, 8.06, 3.33], [-1.0, 1.07, 3.34], [-2.34, 3.42, 3.34], [-3.68, 5.75, 3.33], [-0.98, 7.31, 5.55], [-2.33, 9.62, 5.52], [1.7, 2.63, 5.54], [0.35, 4.95, 5.51], [1.69, 7.31, 5.53], [0.35, 9.64, 5.52], [4.38, 2.65, 5.5], [3.04, 4.97, 5.53], [4.39, 7.3, 5.54], [3.05, 9.63, 5.53], [7.09, 2.65, 5.51], [5.74, 4.98, 5.52], [-3.66, 7.3, 5.54], [-5.01, 9.62, 5.55], [-0.99, 2.63, 5.53], [-2.33, 4.97, 5.54], [0.37, 6.53, 7.73], [-0.94, 8.88, 7.82], [3.09, 1.88, 7.71], [1.72, 4.18, 7.71], [3.04, 6.54, 7.71], [1.67, 8.89, 7.73], [5.74, 1.97, 7.63], [4.41, 4.23, 7.71], [5.76, 6.56, 7.72], [4.38, 8.85, 7.74], [8.43, 1.84, 7.74], [-3.61, 4.22, 7.74], [-2.28, 6.53, 7.72], [-3.61, 8.86, 7.73], [0.4, 1.83, 7.74], [-0.94, 4.15, 7.72], [1.74, 5.7, 9.85], [3.2, 3.39, 9.87], [4.4, 5.86, 9.88], [2.96, 8.13, 9.86], [0.37, 10.22, 9.85], [5.83, 3.6, 9.93], [-3.6, 5.8, 9.92], [-5.0, 8.16, 9.93], [-6.39, 10.35, 9.95], [-2.32, 3.25, 9.89], [-0.96, 5.61, 9.88], [-2.27, 8.02, 9.91], [-3.42, 10.38, 9.92], [0.46, 3.32, 9.88], [0.34, 7.86, 10.02]]}, "run_times": ["search for forms and paths on the learned potential PET-MAD, 16 runs (107 to 187 atoms): 3 to 2,741 s each on 8 vCPUs (AMD EPYC, Intel Xeon).", "search for forms and paths on the learned potential PET-MAD, 2 runs (186 to 188 atoms): 3,596 to 12,507 s each on 16 vCPUs (AMD EPYC).", "force constants on the learned potential PET-MAD, from which DFT's optimiser starts, 8 runs (186 to 187 atoms): 63 to 299 s each on 8 vCPUs (AMD EPYC, Intel Xeon).", "r²SCAN relaxations of forms, paths and saddles in the DFT code, 11 runs (186 to 187 atoms): 13 to 202 s each on one H100.", "r²SCAN single point, with a search for lower electronic states, in the DFT code, 15 runs (107 to 187 atoms): 38 to 96 s each on one H100.", "PBEsol stresses of the perfect crystal, for its lattice, in the DFT code (1 atoms): 6 s on 16 vCPUs (AMD EPYC).", "PBEsol single point, with a search for lower electronic states, in the DFT code, 6 runs (107 to 187 atoms): 24 to 45 s each on one H100.", "RPBE stresses of the perfect crystal, for its lattice, in the DFT code (1 atoms): 5 s on 16 vCPUs (AMD EPYC).", "RPBE single point, with a search for lower electronic states, in the DFT code, 6 runs (107 to 187 atoms): 24 to 48 s each on one H100.", "r²SCAN single point, with a search for lower electronic states, in the DFT code (187 atoms): 118 s on one H200.", "PBEsol single point, with a search for lower electronic states, in the DFT code, 2 runs (108 to 187 atoms): 21 to 64 s each on one H200.", "RPBE single point, with a search for lower electronic states, in the DFT code, 2 runs (108 to 187 atoms): 22 to 79 s each on one H200.", "r²SCAN relaxations of forms, paths and saddles in the DFT code, 8 runs (107 to 108 atoms): 411 to 1,270 s each on 8 vCPUs (Intel Xeon).", "r²SCAN single point, with a search for lower electronic states, in the DFT code (108 atoms): 483 s on 16 vCPUs (Intel Xeon 6975P-C).", "PBEsol single point, with a search for lower electronic states, in the DFT code (108 atoms): 128 s on 16 vCPUs (AMD EPYC).", "RPBE single point, with a search for lower electronic states, in the DFT code (108 atoms): 212 s on 16 vCPUs (AMD EPYC)."]}